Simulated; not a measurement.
{"formula": "Tl2AuAsS4", "space_group": "P2_1/m", "property": "orbital make-up of the electronic states", "method": {"name": "r²SCAN+rVV10, with Löwdin's projections of the states", "program": "our DFT code", "known_error": "In our tests on 61 crystals, our DFT code and VASP agreed within 0.05 eV on a centre and 1 point on a share nine times in ten, but another choice of orbitals often changes a share by 10 to 60% of itself, and typically moves a centre by 0.1 eV, or by 0.3 for an early metal's d and 0.7 for a metal's p."}, "notes": ["Our DFT code projects the states on free atoms' orbitals, made orthogonal by Löwdin's method, and our own script averages over energy, so counts and shares are approximate.", "A shell's centre is the mean energy of the middle 80% of its filled states, over all its element's atoms, and its marks are the means around their 10% and 90% points. Its count includes its share of the bonds, so a formally empty shell has one too.", "Energies are from the valence-band top, and states are counted down to −12 eV, or −17 for Tl 6s, Tl 6p, As 4s, As 4p and S 3p. A shell may have gaps between its marks, so its centre is a mean and needn't be a level. Weight in a distant band can pull a mark far out, and the centre too.", "The shares of the highest filled and the lowest empty state are means over any states that are degenerate with them. Those within 0.3 eV can differ, since a flatter band nearby can outweigh that state.", "The rest of the states lies in shells that aren't named, such as most elements' outer s, or in no orbital, as between the atoms. Most metals' empty p shells aren't projected on, so their neighbours' counts and shares take in part of that weight.", "These states are calculated without spin–orbit coupling, which would split Au 5d and Tl 6p.", "The remaining notes are on the crystal's structure and ground state.", "Without spin–orbit coupling, a narrow gap in r²SCAN+rVV10 of a compound of Sb, Te, Hg or Tl can be too wide as well as too narrow."], "values": {"filled_shells": {"Tl 6s": {"electrons_per_atom": 1.9, "centre_eV": -3.94, "lower_mark_eV": -5.7, "upper_mark_eV": -0.7}, "Tl 6p": {"electrons_per_atom": 0.9, "centre_eV": null, "lower_mark_eV": null, "upper_mark_eV": -0.9}, "Au 5d": {"electrons_per_atom": 9.5, "centre_eV": -3.2, "lower_mark_eV": -5.0, "upper_mark_eV": -1.6}, "As 4s": {"electrons_per_atom": 1.4, "centre_eV": -12.97, "lower_mark_eV": -15.7, "upper_mark_eV": -7.8}, "As 4p": {"electrons_per_atom": 2.8, "centre_eV": null, "lower_mark_eV": null, "upper_mark_eV": -2.9}, "S 3p": {"electrons_per_atom": 4.5, "centre_eV": -2.52, "lower_mark_eV": -6.1, "upper_mark_eV": -0.6}}, "shares_within_0.3_eV_of_the_valence_band_top_percent": {"S 3p": 71, "Tl 6s": 14, "Au 5d": 9, "Tl 6p": 2, "As 4p": 1, "the rest": 3}, "shares_within_0.3_eV_of_the_conduction_band_bottom_percent": {"S 3p": 40, "Tl 6p": 23, "As 4s": 19, "As 4p": 3, "Tl 6s": 1, "Au 5d": 1, "the rest": 14}, "shares_of_the_highest_filled_state_percent": {"S 3p": 82, "Au 5d": 15, "the rest": 2}, "shares_of_the_lowest_empty_state_percent": {"S 3p": 35, "Tl 6p": 32, "As 4s": 19, "As 4p": 2, "the rest": 13}}, "structure": {"cell": {"a": 6.471, "b": 6.795, "c": 9.219, "beta": 93.38}, "sites": [["Tl", "2e", 0.2038, 0.25, 0.4588], ["Tl", "2e", 0.5722, 0.25, 0.8508], ["Au", "2a", 0, 0, 0], ["As", "2e", 0.7048, 0.25, 0.2751], ["S", "2e", 0.4099, 0.25, 0.1531], ["S", "2e", 0.6882, 0.25, 0.5064], ["S", "4f", 0.1186, 0.0193, 0.7702]], "relaxed_in": "r²SCAN+rVV10", "starting_structure": "a guess, made by putting other elements into another crystal's structure, and relaxing or resizing it with learned potentials"}, "ground_state": {"method": "r²SCAN+rVV10", "program": "our DFT code", "energy_above_hull_meV_per_atom": 3, "magnetic_order": "none"}, "notes_on_the_results": {"notes": ["Part of Tl 6p lies far down, among the s bands, which pull its lower mark down to −13.7 eV, and can pull its centre too, which comes out at −4.01 eV, so neither is given as a value.", "Part of As 4p lies far down, among the s bands, which pull its lower mark down to −13.0 eV, and can pull its centre too, which comes out at −6.94 eV, so neither is given as a value."]}, "run_times": {"this_property": ["Our DFT code, r²SCAN+rVV10 single point with density of states (16 atoms, 48 k-points, 432-point k-mesh for the density of states): 45 s on 16 vCPUs (Intel Xeon)."]}}